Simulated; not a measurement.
{"material": "Fdd2 PtF₄(010) on P4/nmm BaHBr(101)", "family": "junctions of semiconductors and insulators", "design": {"substrate": "BaHBr", "film": "PtF4", "fit": 1}, "method": "One abrupt interface between two stoichiometric slabs in vacuum, at 0 K, with the film strained to the substrate. Indices are on the axes of each space group's standard setting. Each crystal was relaxed beforehand in r²SCAN+rVV10 in VASP. The learned potential PET-MAD ranked its faces and endings, and with D3 chose the arrangement, and but for magnetic metals and some other magnets set the film's thinning and inner displacements and each slab's far face, which DFT holds as they are. r²SCAN+rVV10 in our DFT code (PAW, 480 eV, dipole correction) relaxed up to 6 Å on each side of the interface, and the same atoms of each slab alone, for up to three pairs of endings. The values are those of the pair with the highest work of separation less the cost of its two cuts, which is the potential's less what the bare slabs gain in DFT. That pair's bare film is then compared, by its shape, with a table, made once beforehand, of the substrates that this library's calculations relaxed for the same cut of its face. Here the most like of them lies clearly above the lowest in a cell that tiles this one, of those with no more paired anions. So the film is also started from that lowest slab, strained to fit, and relaxed and run in the same way as the search's. It ends 0.32 J/m² lower, so the work of separation, the film's bare levels and the dipole are that film's. The field that carries the film's band edges to the interface in the joined cell is still fitted with the search's own film. Band edges are those of the unstrained bulk crystals in HSE06, plus any spin–orbit shift, lined up by the atoms' potentials in each slab's middle, and followed to the interface along any field there. The spin–orbit shifts of BaHBr and PtF₄ are from r²SCAN in VASP.", "check_against_measurements": {"summary": "The valence offsets were compared with published measurements on 103 pairs, whatever face was measured, and the conduction offsets on 40, many of them derived from measured gaps. They were 0.91 and 0.93 eV off (root mean square). Half of the valence offsets were within 0.38 eV, but 19 missed by over 1 eV, and the worst by 3.9 eV. Sorted afterwards, those with a face that is said to be made neutral by a partly filled plane, or with a warning of a field, did no better than predicting no change, and those with a gap of over 6 eV were about 1.2 eV off. The work and the dipole are unchecked. About a fifth of the library was added after this comparison: most of its magnets, ordered alloys and semimetals, every crystal of over 24 atoms, and those with Pr, Nd or a noble gas.", "properties": {"valence offset": {"bar": "missed, with a mean error in a change of 0.92 eV, against a bar of 0.35 and 1.76 for predicting no change", "least_change_taken_as_resolved": "0.95 eV"}, "conduction offset": {"bar": "missed, with a mean error in a change of 0.70 eV, against a bar of 0.35 and 1.42 for predicting no change", "least_change_taken_as_resolved": "0.95 eV"}}}, "warnings": ["Nothing tests how far the two crystals would react in time, or whether this interface could be grown. Other faces, endings or oxygen contents can give very different values."], "caution": "Some of these results are doubtful; see the notes after them.", "substrate": {"formula": "BaHBr", "space_group": "P4/nmm", "lattice_lengths_A": [4.518, 4.518, 7.338], "face": "(101)", "cells_in_the_ending": 1, "outer_planes_before_relaxing": "Br, H at 0.6 Å, Ba at 1.3 Å, Ba at 1.8 Å", "on_the_relaxed_bare_face": "each element's outermost atom lies at a depth of 0.0 Å for Br, 0.6 Å for H and 1.2 Å for Ba", "hse06_gap_eV": 4.08, "r2scan_rvv10_gap_without_spin_orbit_coupling_eV": 3.44, "spin_orbit_coupling_included": true, "bare_ionisation_energy_eV": 6.38, "bare_electron_affinity_eV": 2.3}, "film": {"formula": "PtF4", "space_group": "Fdd2", "lattice_lengths_A": [9.236, 9.595, 5.534], "face": "(010)", "cells_in_the_ending": 1, "outer_planes_before_relaxing": "F, F at 0.8 Å, Pt at 1.6 Å, F₂ at 2.4 Å (the cut goes through a plane of F₂, and leaves it partly filled, with F)", "on_the_relaxed_bare_face": "each element's outermost atom lies at a depth of 0.0 Å for F and 1.4 Å for Pt", "note": "The lattice lengths are the unstrained crystal's, and the bare levels the strained film's.", "hse06_gap_eV": 3.3, "r2scan_rvv10_gap_without_spin_orbit_coupling_eV": 1.82, "spin_orbit_coupling_included": true, "bare_ionisation_energy_eV": 11.64, "bare_electron_affinity_eV": 8.35}, "fit": "3 cells of PtF₄(010) on 2 of BaHBr(101), with [100] along [010], in 77.9 Å² and 180 atoms; the film is strained by +3.8% and −2.2% in the plane and +0.7% along its normal", "values": {"valence_offset_eV": -2.32, "conduction_offset_eV": -3.1, "work_of_separation_J_per_m2": 2.04, "shortest_distance_across_A": 2.39, "interface_dipole_eV": 2.95, "alignment": "staggered (type II), with the lower conduction edge in PtF₄ and the higher valence edge in BaHBr"}, "standard_errors": {}, "definitions": {"valence_offset_eV": "The film's valence edge less the substrate's.", "conduction_offset_eV": "The film's conduction edge less the substrate's.", "work_of_separation_J_per_m2": "The energy to part the interface into two relaxed slabs, with the film still strained.", "shortest_distance_across_A": "The shortest distance between an atom of the substrate and one of the film.", "interface_dipole_eV": "How far joining raises the film's levels against the substrate's, from where a common vacuum level puts them."}, "search": ["the learned potential PET-MAD, with D3's dispersion, relaxed 32 placings, and has a work of separation of 2.15 J/m² for this one, against its own bare slabs", "BaHBr ends, before relaxing and in one cell of its face, in Br, H at 0.6 Å, Ba at 1.3 Å, Ba at 1.8 Å", "PtF₄ ends, before relaxing and in one cell of its face, in F, F at 0.8 Å, Pt at 1.6 Å, F₂ at 2.4 Å (the cut goes through a plane of F₂, and leaves it partly filled, with F)"], "other_endings": [], "bonding": "shortest distance across 2.39 Å (Pt–Br, the film's atom first); contacts within 1.17 times their covalent radii and 0.7 Å of both atoms' shortest: Pt–Br 1.3 per nm² at 2.39 Å, F–Ba 19.3 per nm² at 2.61–3.17 Å, Pt–Ba 1.3 per nm² at 3.23 Å", "structure": {"cell_A": [[-9.036, 0.0, 0.0], [-4.518, -8.618, 0.0], [0.0, 0.0, 51.84]], "symbols": "Br H Ba Ba H Br Br H Ba Ba H Br Br H Ba Ba H Br Br H Ba Ba H Br Br H Ba Ba H Br Br H Ba Ba H Br Br H Ba Ba H Br Br H Ba Ba H Br Br H Ba Ba H Br Br H Ba Ba H Br F F Pt F F F F Pt F F F F Pt F F F F Pt F F F F Pt F F F F Pt F F F F Pt F F F F Pt F F F F Pt F F F F Pt F F F F Pt F F F F Pt F F F F Pt F F F F Pt F F F F Pt F F F F Pt F F F F Pt F F F F Pt F F F F Pt F F F F Pt F F F F Pt F F F F Pt F F F F Pt F F F F Pt F F", "substrate_atoms": 60, "positions_from_the_learned_potential_A": [[-6.77, -5.46, 6.53], [-6.77, -1.96, 7.07], [-9.03, -3.33, 7.72], [-6.78, -8.23, 8.27], [-9.04, -0.83, 8.86], [-9.03, -6.16, 9.65], [-6.78, -2.99, 10.28], [-6.78, -8.3, 10.92], [-9.04, -0.89, 11.65], [-6.78, -5.89, 12.08], [-9.04, -7.11, 12.83], [-9.04, -3.77, 13.43], [-6.78, -0.64, 14.15], [-6.78, -5.92, 14.75], [-9.04, -7.14, 15.5], [-6.78, -3.52, 15.93], [-9.04, -4.74, 16.68], [-9.04, -1.4, 17.28], [-6.78, -6.89, 18.0], [-6.78, -3.55, 18.6], [-9.04, -4.77, 19.35], [-6.74, -1.32, 19.93], [-9.03, -2.39, 20.44], [-9.08, -7.66, 20.86], [-6.86, -4.44, 21.67], [-6.76, -1.37, 22.58], [-8.63, -2.71, 23.95], [-7.04, -8.16, 25.3], [-4.21, -0.26, 23.6], [-10.66, -4.62, 25.57], [-11.29, -5.46, 6.53], [-2.25, -1.96, 7.07], [-4.51, -3.33, 7.72], [-11.29, -8.23, 8.27], [-4.52, -0.83, 8.86], [-4.52, -6.16, 9.65], [-2.26, -2.99, 10.28], [-11.3, -8.3, 10.92], [-4.52, -0.89, 11.65], [-11.29, -5.89, 12.08], [-4.52, -7.11, 12.83], [-4.52, -3.77, 13.43], [-2.26, -0.64, 14.15], [-11.29, -5.92, 14.75], [-4.52, -7.14, 15.5], [-2.26, -3.52, 15.93], [-4.52, -4.74, 16.68], [-4.52, -1.4, 17.28], [-11.29, -6.89, 18.0], [-2.26, -3.55, 18.6], [-4.52, -4.77, 19.35], [-2.22, -1.26, 20.12], [-4.46, -2.48, 20.6], [-4.45, -7.64, 20.91], [-11.19, -4.39, 21.78], [-1.22, -0.58, 22.9], [-4.57, -2.77, 23.34], [-10.88, -7.54, 23.71], [-5.13, -8.24, 22.26], [-4.8, -6.22, 24.27], [-5.84, -0.9, 45.31], [-8.03, -7.97, 44.63], [-2.32, -3.98, 43.74], [-5.7, -8.18, 43.08], [-10.17, -2.58, 42.85], [-7.94, -1.18, 42.07], [-3.37, -1.12, 42.17], [-8.98, -2.73, 41.29], [-5.52, -1.22, 40.54], [-1.04, -1.25, 40.43], [-7.8, -8.44, 39.72], [-3.29, -2.62, 39.69], [-2.22, -1.32, 38.86], [-10.23, -2.66, 38.03], [-5.64, -8.43, 38.04], [-3.38, -1.24, 37.28], [-7.97, -1.23, 37.3], [-4.47, -2.76, 36.45], [-0.95, -1.22, 35.59], [-5.57, -1.25, 35.62], [-3.32, -2.69, 34.86], [-7.74, -8.4, 34.88], [-2.22, -4.19, 34.03], [-5.71, -8.41, 33.2], [-10.16, -2.68, 33.21], [-7.9, -1.24, 32.45], [-3.45, -1.23, 32.47], [-8.99, -2.76, 31.62], [-5.53, -1.22, 30.81], [-0.99, -1.21, 30.81], [-7.83, -8.39, 30.04], [-3.36, -2.51, 30.15], [-2.2, -1.28, 29.29], [-10.15, -2.68, 28.59], [-5.53, -8.57, 28.41], [-3.49, -1.09, 27.77], [-5.52, -1.19, 25.65], [-4.56, -2.5, 26.83], [-0.85, -1.57, 25.97], [-3.19, -2.32, 25.41], [-10.36, -3.78, 45.31], [-8.03, -2.23, 44.63], [-6.83, -6.85, 43.74], [-5.7, -2.44, 43.08], [-5.65, -5.45, 42.85], [-3.42, -4.05, 42.07], [-7.89, -3.99, 42.17], [-4.46, -5.6, 41.29], [-10.04, -4.09, 40.54], [-5.55, -4.12, 40.43], [-7.8, -2.69, 39.72], [-7.81, -5.49, 39.69], [-6.73, -4.19, 38.86], [-5.71, -5.53, 38.03], [-5.64, -2.68, 38.04], [-7.9, -4.11, 37.28], [-3.45, -4.1, 37.3], [-8.99, -5.63, 36.45], [-5.47, -4.1, 35.59], [-10.09, -4.13, 35.62], [-7.84, -5.56, 34.86], [-7.74, -2.65, 34.88], [-6.73, -7.07, 34.03], [-5.71, -2.66, 33.2], [-5.64, -5.56, 33.21], [-3.38, -4.11, 32.45], [-7.97, -4.1, 32.47], [-4.47, -5.63, 31.62], [-10.06, -4.15, 30.88], [-5.53, -4.1, 30.72], [-7.84, -2.65, 30.03], [-7.76, -5.48, 29.97], [-6.75, -4.13, 29.16], [-5.66, -5.36, 28.23], [-5.86, -2.53, 28.28], [-8.12, -4.1, 27.64], [-3.54, -3.76, 27.85], [-8.9, -5.72, 26.79], [-5.65, -3.73, 25.83], [-7.83, -5.54, 25.14], [-5.84, -6.65, 45.31], [-3.51, -5.1, 44.63], [-6.83, -1.1, 43.74], [-10.22, -5.31, 43.08], [-10.17, -8.33, 42.85], [-7.94, -6.92, 42.07], [-12.41, -6.87, 42.17], [-8.98, -8.47, 41.29], [-5.52, -6.96, 40.54], [-10.07, -7.0, 40.43], [-3.28, -5.56, 39.72], [-12.32, -8.37, 39.69], [-11.25, -7.07, 38.86], [-10.23, -8.41, 38.03], [-10.16, -5.56, 38.04], [-12.42, -6.99, 37.28], [-7.97, -6.97, 37.3], [-4.47, -8.5, 36.45], [-9.98, -6.97, 35.59], [-5.57, -7.0, 35.62], [-12.36, -8.44, 34.86], [-3.23, -5.53, 34.88], [-6.73, -1.32, 34.03], [-10.23, -5.53, 33.2], [-10.16, -8.43, 33.21], [-7.9, -6.99, 32.45], [-12.49, -6.97, 32.47], [-8.99, -8.5, 31.62], [-5.5, -6.93, 30.71], [-10.13, -7.03, 30.79], [-3.32, -5.61, 30.05], [-12.41, -8.42, 30.01], [-11.29, -7.15, 29.19], [-10.22, -8.44, 28.35], [-10.0, -5.75, 28.44], [-12.4, -7.2, 27.55], [-7.52, -6.89, 27.57], [-8.85, -0.16, 26.82], [-9.56, -7.34, 25.92], [-7.81, -0.41, 25.12]], "relaxed_positions_A": [[-6.77, -5.46, 6.53], [-6.77, -1.96, 7.07], [-9.03, -3.33, 7.72], [-6.78, -8.23, 8.27], [-9.04, -0.83, 8.86], [-9.03, -6.16, 9.65], [-6.78, -2.99, 10.28], [-6.78, -8.3, 10.92], [-9.04, -0.89, 11.65], [-6.78, -5.89, 12.08], [-9.04, -7.11, 12.83], [-9.04, -3.77, 13.43], [-6.78, -0.64, 14.15], [-6.78, -5.92, 14.75], [-9.04, -7.14, 15.5], [-6.78, -3.52, 15.93], [-9.04, -4.74, 16.68], [-9.04, -1.4, 17.28], [-6.78, -6.89, 18.0], [-6.78, -3.55, 18.6], [-9.04, -4.77, 19.35], [-6.81, -1.23, 19.87], [-9.09, -2.34, 20.28], [-9.03, -7.67, 20.92], [-7.03, -4.33, 21.87], [-6.74, -1.3, 22.86], [-7.9, -2.68, 24.8], [-7.09, -8.08, 25.29], [-4.23, -0.28, 23.65], [-10.61, -4.37, 25.61], [-11.29, -5.46, 6.53], [-2.25, -1.96, 7.07], [-4.51, -3.33, 7.72], [-11.29, -8.23, 8.27], [-4.52, -0.83, 8.86], [-4.52, -6.16, 9.65], [-2.26, -2.99, 10.28], [-11.3, -8.3, 10.92], [-4.52, -0.89, 11.65], [-11.29, -5.89, 12.08], [-4.52, -7.11, 12.83], [-4.52, -3.77, 13.43], [-2.26, -0.64, 14.15], [-11.29, -5.92, 14.75], [-4.52, -7.14, 15.5], [-2.26, -3.52, 15.93], [-4.52, -4.74, 16.68], [-4.52, -1.4, 17.28], [-11.29, -6.89, 18.0], [-2.26, -3.55, 18.6], [-4.52, -4.77, 19.35], [-2.22, -1.13, 19.72], [-4.46, -2.4, 20.57], [-4.43, -7.7, 21.06], [-11.13, -4.33, 21.85], [-1.4, -1.42, 23.19], [-4.56, -2.81, 23.15], [-11.01, -7.32, 23.48], [-5.5, -9.47, 22.89], [-4.78, -6.01, 24.32], [-5.89, -0.92, 45.38], [-8.08, -7.98, 44.7], [-2.37, -3.99, 43.8], [-5.76, -8.19, 43.15], [-10.22, -2.59, 42.92], [-8.0, -1.19, 42.13], [-3.43, -1.13, 42.24], [-9.03, -2.74, 41.36], [-5.57, -1.23, 40.61], [-1.09, -1.26, 40.49], [-7.86, -8.45, 39.79], [-3.34, -2.63, 39.76], [-2.27, -1.33, 38.93], [-10.29, -2.67, 38.09], [-5.69, -8.44, 38.1], [-3.44, -1.25, 37.35], [-8.02, -1.24, 37.37], [-4.52, -2.77, 36.52], [-1.0, -1.23, 35.66], [-5.63, -1.26, 35.69], [-3.38, -2.7, 34.92], [-7.8, -8.41, 34.95], [-2.27, -4.2, 34.1], [-5.77, -8.42, 33.26], [-10.21, -2.69, 33.27], [-7.95, -1.25, 32.52], [-3.51, -1.24, 32.54], [-9.04, -2.77, 31.69], [-5.63, -1.17, 30.86], [-1.05, -1.22, 30.88], [-7.86, -8.41, 30.13], [-3.34, -2.51, 30.14], [-2.21, -1.25, 29.32], [-10.1, -2.5, 28.49], [-5.58, -8.43, 28.49], [-3.41, -1.09, 27.74], [-5.75, -1.29, 25.91], [-4.59, -2.5, 26.92], [-0.85, -1.36, 26.01], [-3.39, -2.24, 25.42], [-10.41, -3.79, 45.38], [-8.08, -2.24, 44.7], [-6.89, -6.86, 43.8], [-5.76, -2.45, 43.15], [-5.7, -5.46, 42.92], [-3.48, -4.06, 42.13], [-7.94, -4.0, 42.24], [-4.51, -5.61, 41.36], [-10.09, -4.1, 40.61], [-5.61, -4.13, 40.49], [-7.86, -2.7, 39.79], [-7.86, -5.5, 39.76], [-6.79, -4.2, 38.93], [-5.77, -5.54, 38.09], [-5.69, -2.69, 38.1], [-7.95, -4.12, 37.35], [-3.51, -4.11, 37.37], [-9.04, -5.64, 36.52], [-5.52, -4.11, 35.66], [-10.15, -4.14, 35.69], [-7.9, -5.57, 34.92], [-7.8, -2.66, 34.95], [-6.79, -7.08, 34.1], [-5.77, -2.67, 33.26], [-5.69, -5.57, 33.27], [-3.44, -4.12, 32.52], [-8.02, -4.11, 32.54], [-4.52, -5.64, 31.69], [-10.13, -4.05, 30.86], [-5.57, -4.13, 30.81], [-7.87, -2.7, 30.13], [-7.82, -5.54, 30.03], [-6.79, -4.18, 29.25], [-5.68, -5.4, 28.34], [-5.85, -2.58, 28.43], [-8.06, -4.08, 27.67], [-3.5, -3.76, 27.82], [-9.0, -5.67, 26.81], [-5.69, -3.74, 25.96], [-7.84, -5.49, 25.26], [-5.89, -6.66, 45.38], [-3.56, -5.11, 44.7], [-6.89, -1.11, 43.8], [-10.28, -5.32, 43.15], [-10.22, -8.34, 42.92], [-8.0, -6.93, 42.13], [-12.46, -6.88, 42.24], [-9.03, -8.48, 41.36], [-5.57, -6.97, 40.61], [-10.12, -7.01, 40.49], [-3.34, -5.57, 39.79], [-12.38, -8.38, 39.76], [-11.31, -7.08, 38.93], [-10.29, -8.42, 38.09], [-10.21, -5.57, 38.1], [-12.47, -7.0, 37.35], [-8.02, -6.98, 37.37], [-4.52, -8.51, 36.52], [-10.04, -6.98, 35.66], [-5.63, -7.01, 35.69], [-12.41, -8.45, 34.92], [-3.28, -5.54, 34.95], [-6.79, -1.33, 34.1], [-10.29, -5.54, 33.26], [-10.21, -8.44, 33.27], [-7.95, -7.0, 32.52], [-12.54, -6.98, 32.54], [-9.04, -8.51, 31.69], [-5.6, -6.93, 30.86], [-10.12, -7.02, 30.86], [-3.33, -5.6, 30.12], [-12.39, -8.41, 30.01], [-11.28, -7.08, 29.27], [-10.22, -8.37, 28.38], [-10.14, -5.65, 28.45], [-12.4, -7.01, 27.66], [-7.69, -6.94, 27.57], [-8.87, 0.04, 26.92], [-9.7, -7.22, 25.86], [-7.83, -0.06, 25.26]], "largest_force_eV_per_A": 0.055}, "notes_on_the_results": {"warnings": ["The slab of BaHBr carries a field, by which its levels are put 0.14 eV higher at the interface than in its middle. The values are less sure for that.", "The slab of PtF₄ carries a field, by which its levels are put 0.20 eV lower at the interface than in its middle. The values are less sure for that.", "Alone, the slab of PtF₄ has states deep in its gap, as a face that isn't fully reconstructed does. Its bare levels, the dipole and the work may therefore be far from a real surface's, and so may the line-up where the crystals hardly bond.", "The joined cell has rearranged, moving an atom of Ba in BaHBr by 2.0 Å and an atom of F in PtF₄ by 2.9 Å, and another search could end elsewhere.", "Alone, the slab of PtF₄ has rearranged, moving an atom of F by 1.9 Å. Its bare levels are that slab's, and the work is measured against it.", "The joined cell is the search's own, and wasn't started again from the lower bare film, so it may not be the lowest. A lower one would have a higher work, and could have another line-up and dipole.", "The comparison with measurements had each search's own bare slabs and joined cell, so it doesn't test a work that is found this way."]}, "run_times": ["structure search with the learned potential PET-MAD and D3 (180 atoms): 677 s on 16 vCPUs (AMD EPYC).", "r²SCAN+rVV10 potentials and edges of a bulk crystal in our DFT code, 2 runs (6 to 10 atoms): 4 to 12 s each on 16 vCPUs (AMD EPYC).", "HSE06 band edges of a bulk crystal in our DFT code, 2 runs (6 to 10 atoms): 5 to 19 s each on 16 vCPUs (AMD EPYC).", "r²SCAN+rVV10 relaxation of a slab in our DFT code, 3 runs (60 to 180 atoms): 96 to 2,310 s each on 16 vCPUs (Intel Xeon).", "r²SCAN+rVV10 single point of a slab in our DFT code, 3 runs (60 to 180 atoms): 76 to 594 s each on 16 vCPUs (Intel Xeon).", "r²SCAN+rVV10 relaxation of the film that starts from the table's slab in our DFT code (120 atoms): 351 s on 16 vCPUs (Intel Xeon).", "r²SCAN+rVV10 single point of the film that starts from the table's slab in our DFT code (120 atoms): 405 s on 16 vCPUs (Intel Xeon).", "HSE06 band edges of BaHBr, at listed points and over the zone, in our DFT code (6 atoms): 10 s on 16 vCPUs (AMD EPYC).", "HSE06 band edges of PtF₄, at listed points and over the zone, in our DFT code (10 atoms): 30 s on 16 vCPUs (Intel Xeon)."]}